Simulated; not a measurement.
{"subject": "Segregation of In to the Σ9 (111)/(-1-15)[1-10] asymmetric tilt boundary of Cu (fcc)", "series": ["Guests at the Σ9 (111)/(-1-15)[1-10] asymmetric tilt boundary of Cu (fcc), in which the guest changes", "In at the grain boundaries of Cu (fcc), in which the boundary changes", "In at the Σ9 (111)/(-1-15)[1-10] asymmetric tilt boundary of fcc metals, in which the host changes"], "method": "Plane-wave PAW r²SCAN, at a cutoff of 450 eV, with no spin–orbit coupling, zero-point energy or entropy. The periodic cell has 216 sites and one guest for every 1.00 nm² of the boundary, 7.6 Å from its images. Its size is fixed, and its second boundary, whose atoms are held, is 13.3 Å away. The learned potential PET-MAD proposed forms at the boundary from 36 starts. r²SCAN relaxed 7 of those forms, mostly the likeliest to be lowest. The perfect crystal, in a cell of 108 sites, was searched likewise. The starts had the guest both on sites and in holes, and an atom that it replaces goes to the perfect crystal. A guest beside a vacancy wasn't tried, and a large one may lie lower there. Relaxations ran to 0.015 eV/Å, looser than the program's default, on 3 k-points with a Gaussian smearing of 0.25 eV. Each energy is a single point on 24 k-points, at a smearing of 0.15 eV, with a search for lower electronic states, extrapolated to no smearing. In those the program solves a few k-points and interpolates to the rest, which isn't its default, and the search's trials take a coarser mesh. The other cells' meshes are about as dense. The other methods are such single points on r²SCAN's lowest structures, scaled to their own volume of Cu: PBEsol (360 eV, lengths × 0.9964) and RPBE (360 eV, lengths × 1.0269). Neighbours are an element's atoms up to 1.25 times as far as its nearest. A segregation energy is a form's energy less that of the guest's lowest form in the perfect crystal, so a negative one means that the boundary binds it. Whether the guest would dissolve or precipitate isn't tested.", "known_errors": "In our tests on 14 cases in metals, twice the area moved the lowest segregation energy by 0.04 eV on average (6% of the mean size, and at most 0.20 eV), and the change in the work of separation by 0.05 eV on average (5% of the mean size, and at most 0.39 eV). Harder searches on other potentials found a form over 0.05 eV lower, in the bulk or at the boundary, in none of 40 random cases, and on the faces in 1 of 40.", "lab_check": "This sort missed its lab check, of segregation energies in metals. Differences between guests' enthalpies in one metal were off by 0.43 eV, or 139% of their measured size. The median of three of our higher-energy boundaries stood for a polycrystal. Ours is the lowest site's energy at 0 K, while a measurement is made hot, and averages over many sites.", "clean_boundary": {"method": "r²SCAN", "crystal": "fcc", "sigma": 9, "disorientation_deg": 38.94, "energy_J_m2": 0.731, "excess_volume_A": 0.14, "work_of_separation_J_m2": 2.71, "roomiest_hole_radius_A": 1.91, "roomiest_hole_radius_in_the_bulk_A": 1.79, "repeat_in_coincidence_cells": 2, "found_by": "A search of 11,649 trials on interatomic potentials, ranked by the learned PET-MAD, varied the grains' slide, the boundary's number of atoms and its repeat, at the crystal's composition. r²SCAN relaxed the lowest candidates, and this is the lowest of those that ended soundly, or the simplest that ties with it. Another form lies within 3% of its energy. A candidate whose thin grains transformed to their middles fell lower, so this form is metastable in this cell."}, "in_the_perfect_crystal": [{"form": "in place of Cu", "r²SCAN": {"site_without_the_guest": {"neighbours": "12 Cu at a mean 2.53 Å", "Voronoi_volume_A3": 11.4}, "guest_to_neighbours_A": {"Cu": [2.61, 2.62, 2.62, 2.62, 2.62, 2.62, 2.62, 2.62, 2.62, 2.62, 2.62, 2.62]}, "guest_Voronoi_volume_A3": 12.6, "largest_move_of_the_host_A": 0.09, "guest_Bader_charge_e": 0.42}}], "at_the_boundary": [{"form": "in place of Cu, 1.1 Å from the plane (the roomiest site)", "such_places_per_nm2": 3.01, "r²SCAN": {"site_without_the_guest": {"neighbours": "13 Cu at a mean 2.64 Å", "Voronoi_volume_A3": 12.6}, "guest_to_neighbours_A": {"Cu": [2.59, 2.59, 2.62, 2.62, 2.69, 2.69, 2.7, 2.7, 2.85, 2.85, 2.87, 2.87, 2.95, 3.13]}, "guest_Voronoi_volume_A3": 13.9, "largest_move_of_the_host_A": 0.2, "guest_Bader_charge_e": 0.41, "segregation_energy_eV": -0.65}}, {"form": "in place of Cu, 1.0 Å from the plane", "such_places_per_nm2": 3.01, "r²SCAN": {"site_without_the_guest": {"neighbours": "13 Cu at a mean 2.64 Å", "Voronoi_volume_A3": 12.4}, "guest_to_neighbours_A": {"Cu": [2.57, 2.57, 2.58, 2.59, 2.64, 2.65, 2.69, 2.69, 2.85, 2.85, 2.88, 2.88, 3.01, 3.05]}, "guest_Voronoi_volume_A3": 13.6, "largest_move_of_the_host_A": 0.19, "guest_Bader_charge_e": 0.42, "segregation_energy_eV": -0.48}}, {"form": "in place of Cu, 1.2 Å from the plane", "such_places_per_nm2": 3.01, "r²SCAN": {"site_without_the_guest": {"neighbours": "13 Cu at a mean 2.63 Å", "Voronoi_volume_A3": 12.3}, "guest_to_neighbours_A": {"Cu": [2.53, 2.58, 2.58, 2.6, 2.6, 2.7, 2.7, 2.82, 2.83, 2.84, 2.85, 2.87, 2.88]}, "guest_Voronoi_volume_A3": 13.7, "largest_move_of_the_host_A": 0.17, "guest_Bader_charge_e": 0.45, "segregation_energy_eV": -0.41}}, {"form": "in place of Cu, 1.4 Å from the plane", "such_places_per_nm2": 3.01, "r²SCAN": {"site_without_the_guest": {"neighbours": "12 Cu at a mean 2.59 Å", "Voronoi_volume_A3": 12.1}, "guest_to_neighbours_A": {"Cu": [2.53, 2.59, 2.59, 2.6, 2.6, 2.68, 2.69, 2.78, 2.78, 2.86, 2.86, 2.89, 2.91]}, "guest_Voronoi_volume_A3": 13.7, "largest_move_of_the_host_A": 0.26, "guest_Bader_charge_e": 0.45, "segregation_energy_eV": -0.4}}, {"form": "in place of Cu, 3.2 Å from the plane", "such_places_per_nm2": 3.01, "r²SCAN": {"site_without_the_guest": {"neighbours": "12 Cu at a mean 2.59 Å", "Voronoi_volume_A3": 12.1}, "guest_to_neighbours_A": {"Cu": [2.51, 2.57, 2.58, 2.6, 2.6, 2.71, 2.71, 2.77, 2.77, 2.83, 2.84, 2.86, 2.9]}, "guest_Voronoi_volume_A3": 13.5, "largest_move_of_the_host_A": 0.25, "guest_Bader_charge_e": 0.44, "segregation_energy_eV": -0.35}}, {"form": "in place of Cu, 3.4 Å from the plane", "such_places_per_nm2": 3.01, "r²SCAN": {"site_without_the_guest": {"neighbours": "12 Cu at a mean 2.56 Å", "Voronoi_volume_A3": 11.9}, "guest_to_neighbours_A": {"Cu": [2.52, 2.57, 2.57, 2.6, 2.6, 2.71, 2.71, 2.74, 2.76, 2.76, 2.79, 2.79]}, "guest_Voronoi_volume_A3": 13.5, "largest_move_of_the_host_A": 0.32, "guest_Bader_charge_e": 0.43, "segregation_energy_eV": -0.28}}, {"form": "in place of Cu, 0.4 Å from the plane (the tightest site)", "such_places_per_nm2": 3.01, "r²SCAN": {"site_without_the_guest": {"neighbours": "11 Cu at a mean 2.47 Å", "Voronoi_volume_A3": 11.0}, "guest_to_neighbours_A": {"Cu": [2.52, 2.52, 2.54, 2.54, 2.57, 2.57, 2.58, 2.58, 2.59, 2.66, 2.66]}, "guest_Voronoi_volume_A3": 12.4, "largest_move_of_the_host_A": 0.16, "guest_Bader_charge_e": 0.38, "segregation_energy_eV": 0.29}}], "lowest_form": {"segregation_energy_eV": {"r²SCAN": -0.65, "PBEsol": -0.65, "RPBE": -0.55}, "agreement": "The methods agree on the sign. In r²SCAN, PBEsol and RPBE the boundary binds the guest. They span 0.10 eV, or 15% of the largest."}, "cohesion": {"method": "The cell is parted at the weakest cut that was found for the clean boundary (others may be as weak) by 13 Å of vacuum, with a dipole correction, and relaxed. The change in the work of separation is the guest's energy on the faces less that in its lowest form at the boundary (Rice and Wang's measure), so a positive one strengthens it and a negative one embrittles it. This is ideal brittle parting, with no plasticity, and it matters only as far as the guest gathers there. r²SCAN relaxed 7 of the potential's forms on the faces.", "lab_check": "This sort passed its lab check, of the sign of a guest's effect on cohesion in metals. Most of those measurements are loose, and the size of the change is unchecked.", "with_the_guest_in_its_lowest_form_on_or_just_under_either_face": {"form": "in place of Cu, 0.2 Å beyond the outermost plane of a face", "r²SCAN": {"site_without_the_guest": {"neighbours": "8 Cu at a mean 2.53 Å"}, "guest_off_that_site_A": 0.53, "guest_to_neighbours_A": {"Cu": [2.63, 2.63, 2.73, 2.73, 2.73, 2.73, 2.86, 2.95]}, "largest_move_of_the_host_A": 0.08, "guest_Bader_charge_e": 0.33, "change_in_work_function_eV": -0.06, "segregation_energy_eV": -1.29}, "change_in_work_of_separation_eV_per_guest": {"r²SCAN": -0.64, "PBEsol": -0.62, "RPBE": -0.51}, "at_this_coverage": {"r²SCAN": {"J_m2": -0.1, "percent_of_the_clean_work": -3.8}}, "agreement": "The methods agree on the sign. In r²SCAN, PBEsol and RPBE it lowers the work of separation of the boundary. They span 0.13 eV, or 20% of the largest."}, "with_the_guest_left_where_that_cut_finds_it": {"form": "in place of Cu, 0.7 Å beyond the outermost plane of a face", "r²SCAN": {"site_without_the_guest": {"neighbours": "9 Cu at a mean 2.52 Å"}, "guest_off_that_site_A": 0.67, "guest_to_neighbours_A": {"Cu": [2.64, 2.64, 2.66, 2.66, 2.66, 2.66, 3.05, 3.05, 3.05]}, "largest_move_of_the_host_A": 0.09, "guest_Bader_charge_e": 0.33, "change_in_work_function_eV": -0.09, "segregation_energy_eV": -1.23}, "change_in_work_of_separation_eV_per_guest": {"r²SCAN": -0.58, "PBEsol": -0.54, "RPBE": -0.46}, "at_this_coverage": {"r²SCAN": {"J_m2": -0.09, "percent_of_the_clean_work": -3.4}}, "agreement": "The methods agree on the sign. In r²SCAN, PBEsol and RPBE it lowers the work of this parting, which isn't the easiest. They span 0.12 eV, or 21% of the largest."}}, "structure": {"about": "The lowest form at the boundary, relaxed in r²SCAN, in Å, from the guest outwards. The boundary is normal to z.", "cell": [[7.585, 0.0, 0.0], [0.0, 13.138, 0.0], [0.0, 6.147, 25.054]], "atoms": "In 0.00 0.00 0.00; Cu 2.59 -0.04 -0.03; Cu -2.59 -0.04 -0.03; Cu 1.30 2.20 -0.59; Cu -1.30 2.20 -0.59; Cu -1.29 -2.31 -0.48; Cu 1.30 -2.31 -0.48; Cu -1.30 -1.51 1.82; Cu 1.30 -1.51 1.82; Cu -1.28 0.62 -2.47; Cu 1.28 0.62 -2.47; Cu 1.28 0.92 2.39; Cu -1.29 0.92 2.39; Cu 0.00 -1.56 -2.51; Cu -0.01 2.81 1.38; Cu 0.00 2.85 -2.60; Cu -2.53 -1.54 -2.49; Cu 2.53 -1.54 -2.49; Cu 0.00 -0.73 3.85; Cu 2.52 2.81 1.39; Cu -2.54 2.81 1.39; Cu 3.79 2.13 -0.56; Cu 1.26 -4.00 1.42; Cu -1.26 -4.00 1.42; Cu 0.00 4.39 -0.55; Cu -3.79 -1.48 1.79; Cu -3.79 -2.27 -0.48; Cu 0.00 -4.45 -0.60; Cu 3.79 0.90 2.31; Cu 0.00 -3.12 3.28; Cu 3.79 0.60 -2.41; Cu 2.54 2.85 -2.59; Cu -2.54 2.85 -2.59; Cu 2.54 -0.73 3.85; Cu -2.54 -0.73 3.85; Cu -1.27 -3.74 -2.59; Cu 1.27 -3.74 -2.59; Cu -0.01 1.34 -4.56; Cu 1.26 -0.84 -4.55; Cu -1.27 -0.84 -4.55; Cu -0.01 1.62 4.54; Cu 1.25 3.37 3.38; Cu -1.27 3.37 3.38; Cu 2.54 4.39 -0.55; Cu -2.54 4.39 -0.55; Cu -2.53 -4.46 -0.59; Cu 2.54 -4.46 -0.59; Cu 2.53 -3.13 3.28; Cu -2.53 -3.13 3.28; Cu 2.53 1.34 -4.55; Cu 1.26 5.00 1.53; Cu -2.54 1.34 -4.55; Cu -1.27 5.00 1.53; Cu 2.52 1.62 4.53; Cu -2.54 1.62 4.53; Cu -0.01 -3.02 -4.61; Cu 3.79 -3.98 1.41; Cu 1.26 5.05 -2.58; Cu -1.27 5.05 -2.58; Cu -3.79 -3.73 -2.59; Cu 1.26 -2.43 5.27; Cu -1.27 -2.43 5.27; Cu 1.26 3.56 -4.62; Cu -1.27 3.56 -4.62; Cu 3.79 -0.83 -4.55; Cu 2.52 -3.02 -4.60; Cu 1.26 -0.03 5.92; Cu -2.53 -3.02 -4.60; Cu -1.27 -0.03 5.92; Cu 3.78 3.37 3.38; Cu 0.00 -6.01 2.09; Cu 3.78 5.00 1.54; Cu 0.00 -5.95 -2.54; Cu -0.01 -0.12 -6.62; Cu -1.26 -6.55 -0.33; Cu 1.27 -6.55 -0.33; Cu 1.26 -4.98 4.29; Cu -1.27 -4.98 4.29; Cu -0.01 4.15 5.35; Cu 3.79 5.06 -2.58; Cu 2.53 -6.01 2.10; Cu -2.53 -6.01 2.10; Cu 3.79 -2.43 5.28; Cu 2.53 -5.95 -2.54; Cu -2.53 -5.95 -2.54; Cu 3.79 3.57 -4.63; Cu 3.78 -0.03 5.93; Cu -1.26 5.77 3.85; Cu 1.26 5.77 3.85; Cu 1.26 2.07 -6.62; Cu -1.27 2.07 -6.62; Cu 1.26 -5.22 -4.62; Cu 2.52 -0.12 -6.62; Cu -1.27 -5.22 -4.62; Cu -2.54 -0.11 -6.62; Cu 1.25 2.41 6.57; Cu -1.28 2.41 6.57; Cu 1.26 -2.31 -6.63; Cu -1.27 -2.31 -6.63; Cu 2.52 4.15 5.35; Cu -2.54 4.15 5.35; Cu -0.01 -1.69 7.31; Cu -3.79 -6.56 -0.33; Cu 3.79 -4.98 4.30; Cu -0.01 -4.21 6.43; Cu 3.78 2.07 -6.62; Cu -3.79 5.77 3.85; Cu 2.52 -1.69 7.31; Cu -2.54 -1.69 7.31; Cu -0.01 4.27 -6.68; Cu 3.79 -5.21 -4.62; Cu 3.78 2.41 6.57; Cu 3.78 -2.31 -6.63; Cu -0.01 0.74 7.96; Cu -0.01 -4.50 -6.69; Cu 2.52 -4.21 6.43; Cu -2.54 -4.21 6.43; Cu 2.52 4.27 -6.68; Cu -2.54 4.27 -6.68; Cu 2.52 0.74 7.96; Cu -2.54 0.74 7.96; Cu 2.52 -4.50 -6.69; Cu -2.54 -4.49 -6.69; Cu -0.01 -7.39 -4.65; Cu -0.01 -1.60 -8.64; Cu -0.01 6.55 5.88; Cu 1.25 0.61 -8.70; Cu -1.28 0.61 -8.70; Cu 1.26 4.90 7.40; Cu -1.27 4.90 7.40; Cu 2.52 -7.38 -4.66; Cu -2.53 -7.38 -4.66; Cu -0.01 2.76 -8.68; Cu 2.51 -1.60 -8.64; Cu -2.54 -1.60 -8.64; Cu -0.01 3.14 8.60; Cu 2.52 6.55 5.88; Cu -2.53 6.55 5.88; Cu 1.25 -3.47 8.47; Cu -1.28 -3.47 8.47; Cu 2.51 2.76 -8.68; Cu -2.54 2.76 -8.68; Cu 2.51 3.14 8.60; Cu 1.25 -0.90 9.37; Cu -1.27 -0.89 9.37; Cu -2.54 3.14 8.60; Cu 3.78 0.61 -8.70; Cu 1.26 -6.66 -6.74; Cu -1.27 -6.66 -6.74; Cu 1.25 -3.79 -8.73; Cu -1.28 -3.79 -8.73; Cu 3.78 4.90 7.40; Cu 3.78 -3.47 8.47; Cu 3.78 -0.89 9.37; Cu 3.78 -6.66 -6.74; Cu 1.25 1.44 10.04; Cu -1.28 1.44 10.04; Cu 3.78 -3.79 -8.73; Cu -0.01 -5.92 -8.86; Cu 1.25 -0.90 -10.64; Cu -1.28 -0.90 -10.64; Cu -0.01 -2.68 10.42; Cu 3.78 1.44 10.04; Cu 1.25 7.27 7.95; Cu -1.28 7.27 7.95; Cu -0.02 1.21 -10.87; Cu 2.51 -5.92 -8.86; Cu -2.54 -5.92 -8.86; Cu 2.52 -2.68 10.42; Cu -2.54 -2.68 10.42; Cu -0.01 5.67 9.54; Cu -0.02 -3.09 -10.73; Cu 2.51 1.21 -10.87; Cu -2.55 1.21 -10.87; Cu 1.25 3.42 -10.70; Cu -1.28 3.42 -10.70; Cu 1.25 3.83 10.58; Cu -1.28 3.83 10.58; Cu 3.77 -0.90 -10.64; Cu 2.52 5.67 9.54; Cu -2.54 5.67 9.54; Cu 3.78 7.27 7.95; Cu 2.51 -3.09 -10.73; Cu -2.55 -3.09 -10.73; Cu -0.02 -0.16 11.58; Cu 3.77 3.42 -10.70; Cu 2.51 -0.16 11.58; Cu -2.55 -0.16 11.58; Cu 3.78 3.83 10.58; Cu 1.25 -8.15 -8.73; Cu -1.28 -8.15 -8.73; Cu -0.02 2.22 12.07; Cu 1.25 -5.28 -11.17; Cu -1.28 -5.28 -11.17; Cu 3.78 -8.15 -8.73; Cu 2.51 2.22 12.07; Cu -2.55 2.22 12.07; Cu 1.25 -2.10 12.39; Cu -1.28 -2.10 12.39; Cu -0.02 8.06 9.98; Cu 3.77 -5.28 -11.17; Cu 2.51 8.06 9.98; Cu -2.55 8.06 9.98; Cu -0.02 -7.43 -10.76; Cu 3.77 -2.10 12.39; Cu -0.02 4.72 12.42; Cu 2.51 -7.43 -10.76; Cu -2.55 -7.43 -10.76; Cu 2.51 4.72 12.42; Cu -2.55 4.72 12.42; Cu 1.25 6.73 11.75; Cu -1.28 6.73 11.75; Cu 3.77 6.73 11.75; Cu -0.02 8.86 12.28; Cu 2.51 8.86 12.28; Cu -2.55 8.86 12.28"}, "run_times": ["relaxations with the learned potential PET-MAD, which propose the guest's sites, 3 runs (108 to 216 atoms): 190 to 375 s each on 16 vCPUs (AMD EPYC, Intel Xeon).", "r²SCAN relaxation, 4 runs (108 to 109 atoms): 95 to 339 s each on 8 vCPUs (AMD EPYC, Intel Xeon).", "r²SCAN single point, with a search for lower electronic states, in the DFT code, 2 runs (108 atoms): 354 to 466 s each on 16 vCPUs (AMD EPYC).", "PBEsol stresses of the perfect crystal, for its lattice, in the DFT code (1 atoms): 4 s on 16 vCPUs (AMD EPYC).", "PBEsol single point, with a search for lower electronic states, in the DFT code, 2 runs (108 atoms): 319 to 676 s each on 8 vCPUs (AMD EPYC, Intel Xeon).", "RPBE stresses of the perfect crystal, for its lattice, in the DFT code (1 atoms): 5 s on 16 vCPUs (AMD EPYC).", "RPBE single point, with a search for lower electronic states, in the DFT code, 2 runs (108 atoms): 466 to 721 s each on 8 vCPUs (AMD EPYC, Intel Xeon).", "r²SCAN relaxation (216 atoms): 10 s on one H200.", "r²SCAN relaxation, 9 runs (216 atoms): 132 to 419 s each on 16 vCPUs (AMD EPYC, Intel Xeon).", "r²SCAN single point, with a search for lower electronic states, in the DFT code, 2 runs (216 atoms): 71 to 88 s each on one H200.", "r²SCAN single point, with a search for lower electronic states, in the DFT code, 10 runs (216 atoms): 73 to 96 s each on one H100.", "PBEsol single point, with a search for lower electronic states, in the DFT code, 3 runs (216 atoms): 28 to 38 s each on one H100.", "PBEsol single point, with a search for lower electronic states, in the DFT code (216 atoms): 782 s on 16 vCPUs (AMD EPYC).", "RPBE single point, with a search for lower electronic states, in the DFT code, 3 runs (216 atoms): 33 to 40 s each on one H100.", "RPBE single point, with a search for lower electronic states, in the DFT code, 2 runs (216 atoms): 25 to 34 s each on one H200.", "r²SCAN relaxation, 8 runs (216 to 217 atoms): 12 to 19 s each on one H100.", "PBEsol single point, with a search for lower electronic states, in the DFT code (216 atoms): 34 s on one H200."]}